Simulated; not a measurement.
{"formula": "Sr3In8Ge3", "space_group": "Immm", "property": "orbital make-up of the electronic states", "method": {"name": "r²SCAN, with Löwdin's projections of the states", "program": "our DFT code", "known_error": "In our tests on 61 crystals, our DFT code and VASP agreed within 0.05 eV on a centre and 1 point on a share nine times in ten, but another choice of orbitals often changes a share by 10 to 60% of itself, and typically moves a centre by 0.1 eV, or by 0.3 for an early metal's d and 0.7 for a metal's p."}, "notes": ["Our DFT code projects the states on free atoms' orbitals, made orthogonal by Löwdin's method, and our own script averages over energy, so counts and shares are approximate.", "A shell's centre is the mean energy of the middle 80% of its filled states, over all its element's atoms, and its marks are the means around their 10% and 90% points. Its count includes its share of the bonds, so a formally empty shell has one too.", "Energies are from the Fermi level, and states are counted down to −17 eV. A shell may have gaps between its marks, so its centre is a mean and needn't be a level. Weight in a distant band can pull a mark far out, and the centre too.", "Densities of states are of both spins, and are converged to about 5%, except beside narrow peaks and in dips. Those at the Fermi level are averaged over about 0.1 eV, so beside a steep edge they take in its tail.", "The rest of the states lies in shells that aren't named, such as most elements' outer s, or in no orbital, as between the atoms. Most metals' empty p shells aren't projected on, so their neighbours' counts and shares take in part of that weight.", "The empty d shell of Sr is projected on for the shares, and not for the counts.", "The d shell of Sr is wide enough to take in part of the neighbours' states, so its weight at the Fermi level can be too high.", "These states are calculated without spin–orbit coupling, which would split In 5p."], "structure": {"cell": {"a": 5, "b": 11.169, "c": 13.468}, "sites": [["Sr", "2a", 0, 0, 0], ["Sr", "4i", 0, 0, 0.3257], ["In", "8l", 0, 0.2755, 0.1365], ["In", "8l", 0, 0.3715, 0.3419], ["Ge", "2d", 0.5, 0, 0.5], ["Ge", "4h", 0, 0.2047, 0.5]], "relaxed_in": "r²SCAN", "starting_structure": "a guess, made by putting other elements into a known structure and scaling its cell"}, "values": {"filled_shells": {"In 5s": {"electrons_per_atom": 1.2, "centre_eV": -5.58, "lower_mark_eV": -8.9, "upper_mark_eV": -1.7}, "In 5p": {"electrons_per_atom": 2.2, "centre_eV": -3.06, "lower_mark_eV": -7.9, "upper_mark_eV": -0.6}, "Ge 4s": {"electrons_per_atom": 1.6, "centre_eV": -7.78, "lower_mark_eV": -10.2, "upper_mark_eV": -2.2}, "Ge 4p": {"electrons_per_atom": 2.7, "centre_eV": -2.84, "lower_mark_eV": -6.7, "upper_mark_eV": -0.7}}, "states_at_the_fermi_level_per_eV_per_atom": 0.39, "mean_states_per_eV_per_atom_in_ranges_from_the_fermi_level": {"−1.5 to 0 eV": 0.41, "−0.3 to 0 eV": 0.38, "0 to 0.3 eV": 0.38, "0 to 1.5 eV": 0.43}, "shares_at_the_fermi_level_percent": {"In 5p": 44, "Ge 4p": 21, "Sr 4d": 17, "In 5s": 9, "Ge 4s": 5, "the rest": 4}, "states_at_the_fermi_level_per_eV_per_atom_of_its_element": {"Sr 4d": 0.32, "In 5s": 0.065, "In 5p": 0.3, "Ge 4s": 0.085, "Ge 4p": 0.39}}, "ground_state": {"method": "r²SCAN", "program": "our DFT code", "energy_above_hull_meV_per_atom": 111, "magnetic_order": "none"}, "notes_on_the_results": {"notes": ["Within 1.5 eV of the Fermi level the density of states, per eV and atom and averaged over about 0.1 eV, is highest (0.58) at +1.30 eV. Within 1.5 eV of the Fermi level it is lowest (0.29) at −0.35 eV."]}, "run_times": {"this_property": ["Our DFT code, r²SCAN single point with density of states, 2 runs (14 atoms, 8×8×8 k-mesh, 15×15×15 k-mesh for the density of states): 4.3 to 5.5 min each on 16 vCPUs (Intel Xeon).", "Of these, the runs added for the analysis of the shells (methods run: r²SCAN) used 69 vCPU-minutes.", "Of these, the runs added for the analysis of the Fermi level (methods run: r²SCAN) used 88 vCPU-minutes.", "A calculation may also rest on runs that weren't added for it."]}}